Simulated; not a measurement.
{"material": "4H SiC(11-20) on R-3c Fe₂O₃(01-12)", "family": "junctions of semiconductors and insulators", "design": {"substrate": "Fe2O3", "film": "SiC 4H", "fit": 1}, "method": "One abrupt interface between two stoichiometric slabs in vacuum, at 0 K, with the film strained to the substrate. Indices are on the axes of each space group's standard setting. Each crystal was relaxed beforehand in r²SCAN+rVV10 in VASP. The learned potential PET-MAD ranked its faces and endings, and with D3 chose the arrangement, and but for magnetic metals and some other magnets set the film's thinning and inner displacements and each slab's far face, which DFT holds as they are. r²SCAN+rVV10 in our DFT code (PAW, 480 eV, dipole correction) relaxed up to 6 Å on each side of the interface, and the same atoms of each slab alone, for up to three pairs of endings. The values are those of the pair with the highest work of separation less the cost of its two cuts, which is the potential's less what the bare slabs gain in DFT. Band edges are those of the unstrained bulk crystals in HSE06, plus any spin–orbit shift from r²SCAN in VASP, lined up by the atoms' potentials in each slab's middle, and followed to the interface along any field there.", "check_against_measurements": {"summary": "The valence offsets were compared with published measurements on 103 pairs, whatever face was measured, and the conduction offsets on 40, many of them derived from measured gaps. They were 0.91 and 0.93 eV off (root mean square). Half of the valence offsets were within 0.38 eV, but 19 missed by over 1 eV, and the worst by 3.9 eV. Sorted afterwards, those with a face that is said to be made neutral by a partly filled plane, or with a warning of a field, did no better than predicting no change, and those with a gap of over 6 eV were about 1.2 eV off. The work and the dipole are unchecked. About a fifth of the library was added after this comparison: most of its magnets, ordered alloys and semimetals, every crystal of over 24 atoms, and those with Pr, Nd or a noble gas.", "properties": {"valence offset": {"bar": "missed, with a mean error in a change of 0.92 eV, against a bar of 0.35 and 1.76 for predicting no change", "least_change_taken_as_resolved": "0.95 eV"}, "conduction offset": {"bar": "missed, with a mean error in a change of 0.70 eV, against a bar of 0.35 and 1.42 for predicting no change", "least_change_taken_as_resolved": "0.95 eV"}}}, "known_limit": "Our DFT code often warns that a k-mesh, which is shifted off Γ, lacks the crystal's symmetry. For 107 bulk crystals with that warning, the HSE06 gaps were within 0.1 eV of VASP's. Its effect on the slabs is untested.", "warnings": ["HSE06 can miss a magnet's gap by over 1 eV. It makes those of iron(III)'s and chromium(III)'s oxides too wide, and those of manganese(II)'s compounds too narrow.", "Nothing tests how far the two crystals would react in time, or whether this interface could be grown. Other faces, endings or oxygen contents can give very different values."], "substrate": {"formula": "Fe2O3", "space_group": "R-3c", "lattice_lengths_A": [4.993, 4.993, 13.698], "face": "(01-12)", "cells_in_the_ending": 1, "outer_planes_before_relaxing": "O₂, Fe₂ at 0.4 Å, O₂ at 1.1 Å, Fe₂ at 1.9 Å", "on_the_relaxed_bare_face": "each element's outermost atom lies at a depth of 0.0 Å for O and 0.4 Å for Fe", "space_group_note": "The group is that without the spins. The cell was relaxed in a magnetic order of lower symmetry.", "hse06_gap_eV": 3.44, "r2scan_rvv10_gap_without_spin_orbit_coupling_eV": 1.54, "spin_orbit_coupling_included": false, "bare_ionisation_energy_eV": 6.96, "bare_electron_affinity_eV": 3.52}, "film": {"formula": "SiC", "space_group": "P6_3mc (4H)", "lattice_lengths_A": [3.074, 3.074, 10.063], "face": "(11-20)", "cells_in_the_ending": 1, "outer_planes_before_relaxing": "Si₄C₄, Si₄C₄ at 1.5 Å", "on_the_relaxed_bare_face": "each element's outermost atom lies at a depth of 0.0 Å for C and 0.2 Å for Si", "note": "The lattice lengths are the unstrained crystal's, and the bare levels the strained film's.", "hse06_gap_eV": 3.14, "r2scan_rvv10_gap_without_spin_orbit_coupling_eV": 2.57, "spin_orbit_coupling_included": false, "bare_ionisation_energy_eV": 6.6, "bare_electron_affinity_eV": 3.46}, "fit": "1 cell of SiC(11-20) on 2 of Fe₂O₃(01-12), with [1-100] along [01-1-1], in 53.9 Å² and 216 atoms; the film is strained by +1.4% and −0.8% in the plane and −0.1% along its normal", "values": {"valence_offset_eV": 1.26, "conduction_offset_eV": 0.96, "work_of_separation_J_per_m2": 3.33, "shortest_distance_across_A": 1.67, "interface_dipole_eV": 0.9, "alignment": "staggered (type II), with the lower conduction edge in Fe₂O₃ and the higher valence edge in SiC"}, "standard_errors": {}, "definitions": {"valence_offset_eV": "The film's valence edge less the substrate's.", "conduction_offset_eV": "The film's conduction edge less the substrate's.", "work_of_separation_J_per_m2": "The energy to part the interface into two relaxed slabs, with the film still strained.", "shortest_distance_across_A": "The shortest distance between an atom of the substrate and one of the film.", "interface_dipole_eV": "How far joining raises the film's levels against the substrate's, from where a common vacuum level puts them."}, "search": ["the learned potential PET-MAD, with D3's dispersion, relaxed 32 placings, and has a work of separation of 3.88 J/m² for this one", "Fe₂O₃ ends, before relaxing and in one cell of its face, in O₂, Fe₂ at 0.4 Å, O₂ at 1.1 Å, Fe₂ at 1.9 Å", "SiC ends, before relaxing and in one cell of its face, in Si₄C₄, Si₄C₄ at 1.5 Å", "the potential has no spin, and was given Ga in place of Fe"], "other_endings": [], "bonding": "shortest distance across 1.67 Å (Si–O, the film's atom first); contacts within 1.17 times their covalent radii and 0.7 Å of both atoms' shortest: Si–O 7.4 per nm² at 1.67–1.70 Å, C–Fe 7.4 per nm² at 1.98–2.09 Å", "magnetism": ["bulk Fe₂O₃ is antiferromagnetic, with 3.9 µB on Fe, which came lowest from 10 collinear starts in VASP's r²SCAN before it was relaxed, by 102 meV for each magnetic atom; longer and non-collinear orders weren't tried, and the real crystal's may differ", "in our DFT code's spheres, which differ from VASP's, its magnetic atoms nearest the interface have 3.5 to 3.7 µB on Fe, against 3.5 µB on Fe at the bare face; inside the slab they have 3.7 µB on Fe", "Fe₂O₃'s cells are counted as magnetic ones, and its slab's moments needn't cancel", "with spins started as in the bulk, the joined cell has 0.0 µB, and its parts 0.0"], "moments_of_the_structures_atoms_bohr_magnetons": [0.17, -0.17, 3.57, -3.57, 0.0, -0.0, 3.7, -3.7, 0.07, -0.07, 0.01, -0.01, 3.65, -3.65, 0.0, -0.01, 3.69, -3.69, 0.0, -0.0, 0.0, -0.0, 3.69, -3.69, -0.0, 0.0, 3.69, -3.69, -0.0, 0.0, -0.0, 0.0, 3.69, -3.69, 0.0, -0.0, 3.69, -3.69, 0.0, -0.0, 0.0, -0.01, 3.69, -3.69, 0.0, -0.01, 3.7, -3.68, 0.0, -0.01, -0.01, 0.04, 3.61, -3.66, 0.04, -0.06, 3.48, -3.59, 0.05, -0.14, 0.17, -0.17, 3.57, -3.57, 0.0, -0.0, 3.7, -3.7, 0.07, -0.07, 0.01, -0.01, 3.65, -3.65, 0.0, -0.01, 3.69, -3.69, 0.0, -0.0, 0.0, -0.0, 3.69, -3.69, 0.0, 0.0, 3.69, -3.69, 0.0, 0.0, -0.0, 0.0, 3.69, -3.69, -0.0, 0.0, 3.69, -3.69, 0.0, -0.0, -0.0, 0.0, 3.69, -3.69, 0.0, 0.0, 3.67, -3.67, 0.01, 0.02, -0.01, -0.03, 3.62, -3.56, -0.01, 0.02, 3.67, -3.56, 0.11, -0.07, -0.0, -0.0, 0.0, 0.0, -0.0, -0.0, 0.0, 0.0, 0.0, 0.0, -0.0, 0.0, 0.0, 0.0, -0.0, -0.0, -0.0, -0.0, 0.0, 0.0, -0.0, -0.0, 0.0, 0.0, 0.0, 0.0, -0.0, -0.0, 0.0, 0.0, -0.0, -0.0, -0.0, -0.0, 0.0, 0.0, -0.0, -0.0, 0.0, 0.0, 0.0, 0.0, -0.0, -0.0, 0.0, 0.0, -0.0, -0.0, -0.0, -0.0, 0.0, 0.0, -0.0, -0.0, 0.0, 0.0, 0.0, 0.0, -0.0, -0.0, 0.0, 0.0, -0.0, -0.0, -0.0, -0.0, 0.0, 0.0, -0.0, -0.0, 0.0, 0.0, 0.0, 0.0, -0.0, -0.0, 0.01, 0.01, -0.01, -0.01, -0.01, -0.0, 0.01, 0.01, -0.0, 0.0, 0.01, 0.01, 0.0, 0.0, -0.0, -0.0, 0.08, 0.09, -0.06, -0.09], "structure": {"cell_A": [[0.0, 5.4, 0.0], [-9.985, 0.0, 0.0], [0.0, 0.0, 51.84]], "symbols": "O O Fe Fe O O Fe Fe O O O O Fe Fe O O Fe Fe O O O O Fe Fe O O Fe Fe O O O O Fe Fe O O Fe Fe O O O O Fe Fe O O Fe Fe O O O O Fe Fe O O Fe Fe O O O O Fe Fe O O Fe Fe O O O O Fe Fe O O Fe Fe O O O O Fe Fe O O Fe Fe O O O O Fe Fe O O Fe Fe O O O O Fe Fe O O Fe Fe O O O O Fe Fe O O Fe Fe O O Si Si Si Si C C C C Si Si Si Si C C C C Si Si Si Si C C C C Si Si Si Si C C C C Si Si Si Si C C C C Si Si Si Si C C C C Si Si Si Si C C C C Si Si Si Si C C C C Si Si Si Si C C C C Si Si Si Si C C C C Si Si Si Si C C C C Si Si Si Si C C C C", "substrate_atoms": 120, "positions_from_the_learned_potential_A": [[-4.24, 4.18, 6.61], [-3.24, 1.48, 6.61], [-2.67, 3.27, 7.03], [-4.82, 0.57, 7.03], [-0.97, 2.06, 7.58], [-1.53, 4.76, 7.58], [-5.03, 3.57, 8.38], [-2.45, 0.88, 8.38], [-3.28, 2.82, 8.82], [-4.21, 0.13, 8.82], [-1.72, 1.04, 10.17], [-0.77, 3.74, 10.16], [-9.98, 0.26, 10.54], [-2.5, 2.96, 10.54], [-3.46, 4.46, 11.26], [-4.03, 1.76, 11.26], [-2.5, 0.54, 12.04], [-4.99, 3.24, 12.04], [-0.77, 5.17, 12.39], [-1.73, 2.47, 12.39], [-4.23, 3.36, 13.8], [-3.26, 0.66, 13.8], [-2.5, 2.6, 14.15], [-0.0, 5.3, 14.15], [-0.96, 1.37, 14.92], [-1.53, 4.07, 14.92], [-4.99, 2.85, 15.69], [-2.5, 0.15, 15.69], [-3.26, 2.08, 16.04], [-4.23, 4.78, 16.04], [-1.73, 0.27, 17.45], [-0.77, 2.97, 17.45], [-0.0, 4.9, 17.8], [-2.5, 2.2, 17.8], [-3.46, 3.68, 18.58], [-4.03, 0.98, 18.58], [-2.5, 5.16, 19.35], [-4.99, 2.46, 19.35], [-0.77, 4.39, 19.7], [-1.73, 1.69, 19.7], [-4.23, 2.58, 21.11], [-3.26, 5.28, 21.11], [-2.5, 1.81, 21.46], [-0.0, 4.51, 21.46], [-0.99, 0.57, 22.28], [-1.51, 3.28, 22.26], [-4.99, 2.12, 22.98], [-2.5, 4.78, 22.94], [-3.25, 1.3, 23.26], [-4.23, 4.02, 23.29], [-1.68, 4.84, 24.9], [-0.78, 2.2, 24.8], [-9.87, 4.13, 25.0], [-2.51, 1.4, 25.01], [-3.57, 2.97, 25.66], [-3.99, 0.38, 25.63], [-2.33, 3.98, 26.54], [-4.9, 1.71, 26.52], [-0.45, 3.52, 27.06], [-2.09, 1.42, 26.98], [-9.24, 4.18, 6.61], [-8.23, 1.48, 6.61], [-7.66, 3.27, 7.03], [-9.81, 0.57, 7.03], [-5.96, 2.06, 7.58], [-6.52, 4.76, 7.58], [-0.04, 3.57, 8.38], [-7.44, 0.88, 8.38], [-8.27, 2.82, 8.82], [-9.2, 0.13, 8.82], [-6.72, 1.04, 10.17], [-5.76, 3.74, 10.16], [-4.99, 0.26, 10.54], [-7.49, 2.96, 10.54], [-8.45, 4.46, 11.26], [-9.02, 1.76, 11.26], [-7.49, 0.54, 12.04], [-9.99, 3.24, 12.04], [-5.76, 5.17, 12.39], [-6.72, 2.47, 12.39], [-9.22, 3.36, 13.8], [-8.26, 0.66, 13.8], [-7.49, 2.6, 14.15], [-4.99, 5.3, 14.15], [-5.95, 1.37, 14.92], [-6.53, 4.07, 14.92], [-9.99, 2.85, 15.69], [-7.49, 0.15, 15.69], [-8.26, 2.08, 16.04], [-9.22, 4.78, 16.04], [-6.72, 0.27, 17.45], [-5.76, 2.97, 17.45], [-4.99, 4.9, 17.8], [-7.49, 2.2, 17.8], [-8.45, 3.68, 18.58], [-9.02, 0.98, 18.58], [-7.49, 5.16, 19.35], [-9.99, 2.46, 19.35], [-5.76, 4.39, 19.7], [-6.72, 1.69, 19.7], [-9.22, 2.58, 21.11], [-8.26, 5.28, 21.11], [-7.49, 1.81, 21.46], [-4.99, 4.51, 21.46], [-5.97, 0.61, 22.26], [-6.5, 3.3, 22.27], [-0.02, 2.08, 22.95], [-7.48, 4.83, 22.97], [-8.27, 1.33, 23.28], [-9.21, 4.02, 23.25], [-6.72, 5.09, 24.77], [-5.78, 2.35, 24.83], [-4.97, 4.29, 25.03], [-7.55, 1.62, 25.01], [-8.41, 3.12, 25.67], [-9.04, 0.3, 25.72], [-7.47, 4.69, 26.58], [-0.08, 1.58, 26.68], [-5.52, 4.5, 26.96], [-7.15, 1.31, 27.0], [-9.57, 1.64, 44.99], [-4.57, 1.26, 44.99], [-7.08, 5.27, 44.96], [-2.09, 3.04, 44.96], [-7.84, 1.44, 45.23], [-2.85, 1.47, 45.23], [-5.36, 5.08, 45.15], [-0.37, 3.22, 45.15], [-9.69, 4.16, 43.72], [-4.7, 4.14, 43.73], [-7.19, 2.36, 43.75], [-2.2, 0.55, 43.75], [-7.82, 4.13, 43.71], [-2.83, 4.17, 43.7], [-5.32, 2.37, 43.71], [-0.33, 0.53, 43.71], [-9.68, 1.46, 42.14], [-4.69, 1.45, 42.14], [-7.18, 5.06, 42.14], [-2.19, 3.24, 42.14], [-7.8, 1.46, 42.17], [-2.81, 1.45, 42.17], [-5.3, 5.05, 42.15], [-0.3, 3.25, 42.15], [-9.68, 4.15, 40.62], [-4.69, 4.15, 40.62], [-7.19, 2.36, 40.63], [-2.19, 0.54, 40.63], [-7.8, 4.15, 40.62], [-2.81, 4.15, 40.62], [-5.3, 2.36, 40.62], [-0.31, 0.54, 40.62], [-9.68, 1.45, 39.09], [-4.69, 1.46, 39.09], [-7.18, 5.06, 39.09], [-2.19, 3.24, 39.09], [-7.8, 1.45, 39.09], [-2.81, 1.45, 39.09], [-5.3, 5.06, 39.09], [-0.31, 3.24, 39.09], [-9.68, 4.15, 37.56], [-4.69, 4.16, 37.56], [-7.18, 2.36, 37.56], [-2.19, 0.54, 37.56], [-7.8, 4.15, 37.56], [-2.81, 4.15, 37.56], [-5.3, 2.36, 37.56], [-0.31, 0.54, 37.56], [-9.68, 1.45, 36.02], [-4.69, 1.46, 36.02], [-7.18, 5.06, 36.02], [-2.19, 3.24, 36.02], [-7.8, 1.45, 36.02], [-2.81, 1.45, 36.02], [-5.3, 5.06, 36.02], [-0.31, 3.24, 36.02], [-9.68, 4.15, 34.49], [-4.69, 4.16, 34.49], [-7.18, 2.36, 34.49], [-2.19, 0.54, 34.49], [-7.8, 4.15, 34.49], [-2.81, 4.15, 34.49], [-5.3, 2.36, 34.49], [-0.31, 0.54, 34.49], [-9.68, 1.45, 32.97], [-4.69, 1.45, 32.95], [-7.18, 5.05, 32.95], [-2.19, 3.26, 32.94], [-7.8, 1.44, 32.96], [-2.81, 1.46, 32.96], [-5.3, 5.06, 32.95], [-0.31, 3.24, 32.96], [-9.69, 4.15, 31.44], [-4.7, 4.15, 31.41], [-7.17, 2.33, 31.42], [-2.17, 0.58, 31.43], [-7.8, 4.12, 31.42], [-2.82, 4.19, 31.41], [-5.28, 2.34, 31.41], [-0.29, 0.55, 31.45], [-9.64, 1.46, 29.92], [-4.66, 1.41, 29.88], [-7.21, 4.99, 29.86], [-2.21, 3.31, 29.85], [-7.77, 1.39, 29.89], [-2.79, 1.52, 29.9], [-5.33, 5.04, 29.87], [-0.34, 3.24, 29.91], [-9.68, 4.19, 28.44], [-4.73, 4.1, 28.37], [-7.08, 2.26, 28.38], [-2.08, 0.62, 28.44], [-7.87, 3.98, 28.38], [-2.88, 4.35, 28.36], [-5.21, 2.33, 28.4], [-0.23, 0.55, 28.46]], "relaxed_positions_A": [[-4.24, 4.18, 6.61], [-3.24, 1.48, 6.61], [-2.67, 3.27, 7.03], [-4.82, 0.57, 7.03], [-0.97, 2.06, 7.58], [-1.53, 4.76, 7.58], [-5.03, 3.57, 8.38], [-2.45, 0.88, 8.38], [-3.28, 2.82, 8.82], [-4.21, 0.13, 8.82], [-1.72, 1.04, 10.17], [-0.77, 3.74, 10.16], [-9.98, 0.26, 10.54], [-2.5, 2.96, 10.54], [-3.46, 4.46, 11.26], [-4.03, 1.76, 11.26], [-2.5, 0.54, 12.04], [-4.99, 3.24, 12.04], [-0.77, 5.17, 12.39], [-1.73, 2.47, 12.39], [-4.23, 3.36, 13.8], [-3.26, 0.66, 13.8], [-2.5, 2.6, 14.15], [0.0, 5.3, 14.15], [-0.96, 1.37, 14.92], [-1.53, 4.07, 14.92], [-4.99, 2.85, 15.69], [-2.5, 0.15, 15.69], [-3.26, 2.08, 16.04], [-4.23, 4.78, 16.04], [-1.73, 0.27, 17.45], [-0.77, 2.97, 17.45], [0.0, 4.9, 17.8], [-2.5, 2.2, 17.8], [-3.46, 3.68, 18.58], [-4.03, 0.98, 18.58], [-2.5, 5.16, 19.35], [-4.99, 2.46, 19.35], [-0.77, 4.39, 19.7], [-1.73, 1.69, 19.7], [-4.23, 2.58, 21.11], [-3.26, 5.28, 21.11], [-2.5, 1.81, 21.46], [0.0, 4.51, 21.46], [-0.98, 0.58, 22.26], [-1.53, 3.29, 22.24], [-5.01, 2.09, 23.02], [-2.48, 4.76, 23.02], [-3.27, 1.31, 23.31], [-4.21, 4.01, 23.32], [-1.7, 4.86, 24.86], [-0.79, 2.22, 24.79], [-9.88, 4.13, 25.05], [-2.52, 1.39, 25.06], [-3.63, 2.89, 25.79], [-3.98, 0.29, 25.7], [-2.32, 3.92, 26.57], [-5.02, 1.6, 26.57], [-0.44, 3.5, 27.14], [-2.07, 1.37, 27.05], [-9.24, 4.18, 6.61], [-8.23, 1.48, 6.61], [-7.66, 3.27, 7.03], [-9.81, 0.57, 7.03], [-5.96, 2.06, 7.58], [-6.52, 4.76, 7.58], [-0.04, 3.57, 8.38], [-7.44, 0.88, 8.38], [-8.27, 2.82, 8.82], [-9.2, 0.13, 8.82], [-6.72, 1.04, 10.17], [-5.76, 3.74, 10.16], [-4.99, 0.26, 10.54], [-7.49, 2.96, 10.54], [-8.45, 4.46, 11.26], [-9.02, 1.76, 11.26], [-7.49, 0.54, 12.04], [-9.99, 3.24, 12.04], [-5.76, 5.17, 12.39], [-6.72, 2.47, 12.39], [-9.22, 3.36, 13.8], [-8.26, 0.66, 13.8], [-7.49, 2.6, 14.15], [-4.99, 5.3, 14.15], [-5.95, 1.37, 14.92], [-6.53, 4.07, 14.92], [-9.99, 2.85, 15.69], [-7.49, 0.15, 15.69], [-8.26, 2.08, 16.04], [-9.22, 4.78, 16.04], [-6.72, 0.27, 17.45], [-5.76, 2.97, 17.45], [-4.99, 4.9, 17.8], [-7.49, 2.2, 17.8], [-8.45, 3.68, 18.58], [-9.02, 0.98, 18.58], [-7.49, 5.16, 19.35], [-9.99, 2.46, 19.35], [-5.76, 4.39, 19.7], [-6.72, 1.69, 19.7], [-9.22, 2.58, 21.11], [-8.26, 5.28, 21.11], [-7.49, 1.81, 21.46], [-4.99, 4.51, 21.46], [-5.95, 0.61, 22.23], [-6.52, 3.3, 22.25], [-0.03, 2.07, 23.0], [-7.47, 4.8, 23.01], [-8.28, 1.33, 23.31], [-9.21, 4.02, 23.29], [-6.7, 5.06, 24.75], [-5.81, 2.31, 24.81], [-4.99, 4.25, 25.06], [-7.59, 1.61, 25.06], [-8.36, 3.13, 25.73], [-9.07, 0.29, 25.8], [-7.48, 4.68, 26.65], [-0.08, 1.57, 26.77], [-5.54, 4.54, 27.08], [-7.12, 1.3, 27.08], [-9.55, 1.62, 45.08], [-4.56, 1.24, 45.08], [-7.07, 5.24, 45.05], [-2.08, 3.02, 45.05], [-7.83, 1.41, 45.32], [-2.83, 1.45, 45.32], [-5.34, 5.06, 45.25], [-0.35, 3.2, 45.24], [-9.68, 4.14, 43.82], [-4.68, 4.12, 43.82], [-7.17, 2.34, 43.84], [-2.18, 0.52, 43.84], [-7.81, 4.11, 43.8], [-2.82, 4.15, 43.8], [-5.3, 2.35, 43.8], [-0.31, 0.51, 43.8], [-9.67, 1.43, 42.23], [-4.68, 1.42, 42.24], [-7.17, 5.04, 42.23], [-2.17, 3.22, 42.23], [-7.79, 1.43, 42.26], [-2.8, 1.43, 42.26], [-5.28, 5.03, 42.25], [-0.29, 3.23, 42.25], [-9.67, 4.12, 40.71], [-4.68, 4.13, 40.71], [-7.17, 2.33, 40.72], [-2.18, 0.52, 40.72], [-7.79, 4.13, 40.71], [-2.8, 4.13, 40.71], [-5.29, 2.34, 40.72], [-0.29, 0.52, 40.72], [-9.67, 1.42, 39.18], [-4.68, 1.43, 39.18], [-7.17, 5.04, 39.18], [-2.18, 3.22, 39.18], [-7.79, 1.43, 39.18], [-2.8, 1.43, 39.18], [-5.28, 5.04, 39.18], [-0.29, 3.21, 39.18], [-9.67, 4.12, 37.65], [-4.68, 4.13, 37.65], [-7.17, 2.34, 37.65], [-2.18, 0.52, 37.65], [-7.79, 4.13, 37.65], [-2.8, 4.13, 37.65], [-5.28, 2.34, 37.65], [-0.29, 0.51, 37.65], [-9.67, 1.42, 36.11], [-4.68, 1.43, 36.11], [-7.17, 5.04, 36.11], [-2.18, 3.22, 36.11], [-7.79, 1.43, 36.11], [-2.8, 1.43, 36.11], [-5.28, 5.04, 36.11], [-0.29, 3.21, 36.11], [-9.67, 4.12, 34.58], [-4.68, 4.13, 34.58], [-7.17, 2.34, 34.58], [-2.18, 0.52, 34.58], [-7.79, 4.13, 34.58], [-2.8, 4.13, 34.58], [-5.28, 2.34, 34.58], [-0.29, 0.51, 34.58], [-9.66, 1.43, 33.05], [-4.67, 1.43, 33.04], [-7.17, 5.02, 33.04], [-2.18, 3.23, 33.03], [-7.79, 1.42, 33.04], [-2.8, 1.44, 33.04], [-5.29, 5.03, 33.04], [-0.3, 3.22, 33.05], [-9.67, 4.13, 31.52], [-4.68, 4.12, 31.5], [-7.15, 2.31, 31.51], [-2.16, 0.55, 31.51], [-7.79, 4.1, 31.51], [-2.8, 4.16, 31.5], [-5.27, 2.32, 31.51], [-0.28, 0.52, 31.53], [-9.63, 1.44, 30.0], [-4.65, 1.4, 29.97], [-7.19, 4.97, 29.95], [-2.2, 3.27, 29.94], [-7.76, 1.37, 29.97], [-2.78, 1.48, 29.97], [-5.31, 5.02, 29.96], [-0.32, 3.21, 29.99], [-9.68, 4.15, 28.52], [-4.72, 4.08, 28.45], [-7.06, 2.25, 28.48], [-2.07, 0.57, 28.52], [-7.85, 3.95, 28.48], [-2.87, 4.29, 28.44], [-5.21, 2.32, 28.5], [-0.23, 0.5, 28.56]], "largest_force_eV_per_A": 0.075}, "run_times": ["structure search with the learned potential PET-MAD and D3 (216 atoms): 968 s on 16 vCPUs (AMD EPYC).", "r²SCAN+rVV10 potentials and edges of a bulk crystal in our DFT code, 2 runs (8 to 10 atoms): 8 to 9 s each on 16 vCPUs (AMD EPYC).", "HSE06 band edges of a bulk crystal in our DFT code, 2 runs (8 to 10 atoms): 6 to 16 s each on 16 vCPUs (AMD EPYC).", "r²SCAN+rVV10 relaxation of a slab in our DFT code, 3 runs (96 to 216 atoms): 98 to 2,720 s each on 16 vCPUs (Intel Xeon).", "r²SCAN+rVV10 single point of a slab in our DFT code, 3 runs (96 to 216 atoms): 35 to 437 s each on 16 vCPUs (Intel Xeon)."]}